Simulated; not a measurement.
{"formula": "Ra2AgO3", "space_group": "Immm", "property": "orbital make-up of the electronic states", "method": {"name": "r²SCAN, with Löwdin's projections of the states", "program": "our DFT code", "known_error": "In our tests on 61 crystals, our DFT code and VASP agreed within 0.05 eV on a centre and 1 point on a share nine times in ten, but another choice of orbitals often changes a share by 10 to 60% of itself, and typically moves a centre by 0.1 eV, or by 0.3 for an early metal's d and 0.7 for a metal's p."}, "notes": ["Our DFT code projects the states on free atoms' orbitals, made orthogonal by Löwdin's method, and our own script averages over energy, so counts and shares are approximate.", "A shell's centre is the mean energy of the middle 80% of its filled states, over all its element's atoms, and its marks are the means around their 10% and 90% points. Its count includes its share of the bonds, so a formally empty shell has one too.", "What a shell has below the lowest energy that is counted, as in the 2s bands of N, O and F, is left out, so its count can be short.", "Energies are from the Fermi level, and states are counted down to −12 eV. A shell may have gaps between its marks, so its centre is a mean and needn't be a level. Weight in a distant band can pull a mark far out, and the centre too.", "Densities of states are of both spins, and are converged to about 5%, except beside narrow peaks and in dips. Those at the Fermi level are averaged over about 0.1 eV, so beside a steep edge they take in its tail.", "The rest of the states lies in shells that aren't named, such as most elements' outer s, or in no orbital, as between the atoms. Most metals' empty p shells aren't projected on, so their neighbours' counts and shares take in part of that weight.", "The empty d shell of Ra is projected on for the shares, and not for the counts.", "The d shell of Ra is wide enough to take in part of the neighbours' states, so its weight at the Fermi level can be too high.", "The values leave out spin–orbit coupling.", "The remaining notes are on the crystal's structure and ground state.", "Nearly all the compounds of Ra from which the hull is built are copies of like elements' compounds, so a missing competing phase is likelier than usual."], "caution": "The crystal's structure or ground state is in some doubt; see the notes after the results.", "structure": {"cell": {"a": 3.89, "b": 4.378, "c": 13.817}, "sites": [["Ag", "2a", 0, 0, 0], ["Ra", "4i", 0, 0, 0.3536], ["O", "2d", 0.5, 0, 0.5], ["O", "4i", 0, 0, 0.1544]], "relaxed_in": "r²SCAN", "starting_structure": "a guess, made by putting other elements into another crystal's structure, with its cell estimated from like compounds, by learned potentials and a fit to DFT's volumes"}, "values": {"filled_shells": {"Ag 4d": {"electrons_per_atom": 9.5, "centre_eV": -4.69, "lower_mark_eV": -5.6, "upper_mark_eV": -2.3}, "O 2p": {"electrons_per_atom": 5.3, "centre_eV": -2.57, "lower_mark_eV": -5.4, "upper_mark_eV": -1.5}}, "states_at_the_fermi_level_per_eV_per_atom": 0.1, "mean_states_per_eV_per_atom_in_ranges_from_the_fermi_level": {"−1.5 to 0 eV": 0.24, "−0.3 to 0 eV": 0.1, "0 to 0.3 eV": 0.12, "0 to 1.5 eV": 0.12}, "shares_at_the_fermi_level_percent": {"O 2p": 59, "Ag 4d": 32, "Ra 6d": 3, "the rest": 6}, "states_at_the_fermi_level_per_eV_per_atom_of_its_element": {"Ag 4d": 0.2, "Ra 6d": 0.009, "O 2p": 0.12}}, "ground_state": {"method": "r²SCAN", "program": "our DFT code", "energy_above_hull_meV_per_atom": 0, "magnetic_order": "none"}, "notes_on_the_results": {"notes": ["Within 1.5 eV of the Fermi level the density of states, per eV and atom and averaged over about 0.1 eV, is highest (1.05) at the lower end of that range. Unaveraged, it is under 0.002, as in a gap or a very light band, from about +0.87 to +1.27 eV.", "The remaining notes are on the crystal's structure and ground state.", "By the formula's charges, there are holes on its Ag or its anions, which r²SCAN may spread too far. So the real crystal may have moments or a gap, as most other salts with such holes do in our calculations."]}, "run_times": {"this_property": ["Our DFT code, r²SCAN single point with density of states, 2 runs (6 atoms, 10×10×10 k-mesh, 18×18×18 k-mesh for the density of states): 40 to 50 s each on 16 vCPUs (Intel Xeon).", "Of these, the runs added for the analysis of the shells (methods run: r²SCAN) used 11 vCPU-minutes.", "Of these, the runs added for the analysis of the Fermi level (methods run: r²SCAN) used 13 vCPU-minutes.", "A calculation may also rest on runs that weren't added for it."]}}